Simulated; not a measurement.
{"series": "Adsorption of the hydrides of Si, P, S and Cl on 4H-SiC(0001), with one OH on each top Si atom", "what_changes": "the element", "about": "These values are gathered from the members' own records, and the series may have further members that aren't given here. A pair of members is compared in the methods that have both. The methods disagree on it if two put it in opposite orders, each by more than any stated margin, and it's otherwise too close to tell if one is within that margin. Signs are counted likewise. A percentage is null where the mean size is within the margin. Agreement between methods doesn't show that they're right.", "quantities": [{"quantity": "adsorption energy, in eV", "methods_and_checks": ["Plane-wave PAW DFT, with one adsorbate in a periodic slab's cell. A learned potential proposed the poses, r²SCAN+rVV10 relaxed the best, and the other functionals took its lowest structure, which they relaxed again on metals and left as it was elsewhere, so another form may be lower in them. Each value is for the lowest structure found in which the adsorbate stays whole, counted from the clean slab and the free adsorbate, and is negative for binding. A member that reacted in every start, or in effect in its lowest structure, is missing. Reactions weren't searched for and no barrier was calculated, so a member with no remark on a lower product may be only metastable too. Members can also differ in their cell, as each one's coverage shows, and unlike surfaces in their slab's thickness and in how fully they're ended."], "members": [{"member": "SiH4", "note": "1.0 per nm²; no bond to the surface; its class is unchecked against measurements", "r²SCAN+rVV10": -0.2, "rev-vdW-DF2": -0.18, "RPBE-D3": -0.2, "HSE06-D3": -0.24, "ωB97M-V": -0.23}, {"member": "PH3", "note": "1.0 per nm²; no bond to the surface; its class is unchecked against measurements", "r²SCAN+rVV10": -0.2, "rev-vdW-DF2": -0.18, "RPBE-D3": -0.18, "HSE06-D3": -0.23, "ωB97M-V": -0.22}, {"member": "H2S", "note": "1.0 per nm²; hydrogen-bonded; its class is unchecked against measurements", "r²SCAN+rVV10": -0.23, "rev-vdW-DF2": -0.2, "RPBE-D3": -0.21, "HSE06-D3": -0.25, "ωB97M-V": -0.22}, {"member": "HCl", "note": "1.0 per nm²; hydrogen-bonded; its class is unchecked against measurements", "r²SCAN+rVV10": -0.34, "rev-vdW-DF2": -0.29, "RPBE-D3": -0.29, "HSE06-D3": -0.33, "ωB97M-V": -0.29}], "agreement": {"margin": 0.05, "all methods": {"on_each_member's_sign": {"agree": 4, "disagree": 0}, "on_each_pair's_order": {"agree": 3, "disagree": 0, "too_close_to_tell": 3}}, "rev-vdW-DF2 against r²SCAN+rVV10": {"on_each_member's_sign": {"agree": 4, "disagree": 0}, "on_each_pair's_order": {"agree": 3, "disagree": 0, "too_close_to_tell": 3}, "mean_difference": 0.03, "mean_absolute_difference_as_percent_of_the_mean_size": 12.4, "mean_absolute_difference_in_changes_between_members_as_percent_of_their_mean_size": 22.2}, "RPBE-D3 against r²SCAN+rVV10": {"on_each_member's_sign": {"agree": 4, "disagree": 0}, "on_each_pair's_order": {"agree": 3, "disagree": 0, "too_close_to_tell": 3}, "mean_difference": 0.0225, "mean_absolute_difference_as_percent_of_the_mean_size": 9.3, "mean_absolute_difference_in_changes_between_members_as_percent_of_their_mean_size": 33.3}, "HSE06-D3 against r²SCAN+rVV10": {"on_each_member's_sign": {"agree": 4, "disagree": 0}, "on_each_pair's_order": {"agree": 3, "disagree": 0, "too_close_to_tell": 3}, "mean_difference": -0.02, "mean_absolute_difference_as_percent_of_the_mean_size": 10.3, "mean_absolute_difference_in_changes_between_members_as_percent_of_their_mean_size": 35.6}, "ωB97M-V against r²SCAN+rVV10": {"on_each_member's_sign": {"agree": 4, "disagree": 0}, "on_each_pair's_order": {"agree": 3, "disagree": 0, "too_close_to_tell": 3}, "mean_difference": 0.0025, "mean_absolute_difference_as_percent_of_the_mean_size": 11.3, "mean_absolute_difference_in_changes_between_members_as_percent_of_their_mean_size": 60.0}}}]}